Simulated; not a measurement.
{"formula": "IrP2O7", "space_group": "P-1", "property": "orbital make-up of the electronic states", "method": {"name": "r²SCAN, with Löwdin's projections of the states", "program": "our DFT code", "known_error": "In our tests on 61 crystals, our DFT code and VASP agreed within 0.05 eV on a centre and 1 point on a share nine times in ten, but another choice of orbitals often changes a share by 10 to 60% of itself, and typically moves a centre by 0.1 eV, or by 0.3 for an early metal's d and 0.7 for a metal's p."}, "notes": ["Our DFT code projects the states on free atoms' orbitals, made orthogonal by Löwdin's method, and our own script averages over energy, so counts and shares are approximate.", "A shell's centre is the mean energy of the middle 80% of its filled states, over all its element's atoms, and its marks are the means around their 10% and 90% points. Its count includes its share of the bonds, so a formally empty shell has one too.", "Energies are from the valence-band top, and states are counted down to −12 eV. A shell may have gaps between its marks, so its centre is a mean and needn't be a level. Weight in a distant band can pull a mark far out, and the centre too.", "The shares of the highest filled and the lowest empty state are means over any states that are degenerate with them. Those within 0.3 eV can differ, since a flatter band nearby can outweigh that state.", "The rest of the states lies in shells that aren't named, such as most elements' outer s, or in no orbital, as between the atoms. Most metals' empty p shells aren't projected on, so their neighbours' counts and shares take in part of that weight.", "These states are calculated without spin–orbit coupling, which would split Ir 5d.", "The remaining notes are on the crystal's structure and ground state.", "The magnetic orders were compared without spin–orbit coupling, which is strong on Ir, and can change which is lowest.", "r²SCAN can choose the wrong magnetic order, or give one to a crystal that really has none."], "caution": "Some of these results are doubtful; see the notes after them.", "structure": {"cell": {"a": 4.772, "b": 6.853, "c": 8.067, "alpha": 91.36, "beta": 92.03, "gamma": 106.79}, "sites": [["Ir", "1a", 0, 0, 0], ["Ir", "1h", 0.5, 0.5, 0.5], ["P", "2i", 0.0327, 0.6398, 0.2632], ["P", "2i", 0.3871, 0.7545, 0.8085], ["O", "2i", 0.1389, 0.827, 0.1631], ["O", "2i", 0.1263, 0.327, 0.5817], ["O", "2i", 0.1866, 0.5327, 0.8535], ["O", "2i", 0.2086, 0.9063, 0.822], ["O", "2i", 0.2956, 0.561, 0.3021], ["O", "2i", 0.3621, 0.2166, 0.0613], ["O", "2i", 0.4686, 0.7489, 0.6286]], "relaxed_in": "r²SCAN", "starting_structure": "a guess, made by putting other elements into another crystal's structure, and relaxing or resizing it with learned potentials"}, "values": {"filled_shells": {"Ir 5d": {"electrons_per_atom": 6.7, "centre_eV": -3.23, "lower_mark_eV": -8.3, "upper_mark_eV": -0.2}, "P 3p": {"electrons_per_atom": 1.1, "centre_eV": -6.99, "lower_mark_eV": -10.2, "upper_mark_eV": -3.2}, "O 2p": {"electrons_per_atom": 5.0, "centre_eV": -4.67, "lower_mark_eV": -8.8, "upper_mark_eV": -2.0}}, "shares_within_0.3_eV_of_the_valence_band_top_percent": {"Ir 5d": 59, "O 2p": 37, "P 3p": 1, "the rest": 3}, "shares_within_0.3_eV_of_the_conduction_band_bottom_percent": {"Ir 5d": 62, "O 2p": 34, "P 3p": 2, "the rest": 2}, "shares_of_the_highest_filled_state_percent": {"Ir 5d": 56, "O 2p": 41, "P 3p": 1, "the rest": 2}, "shares_of_the_lowest_empty_state_percent": {"Ir 5d": 64, "O 2p": 32, "P 3p": 2, "the rest": 2}}, "ground_state": {"method": "r²SCAN", "program": "our DFT code", "energy_above_hull_meV_per_atom": 0, "magnetic_order": "antiferromagnetic"}, "notes_on_the_results": {"notes": ["What a shell has below the lowest energy that is counted, as in the 2s bands of N, O and F, is left out, so its count can be short. That limit may run through a band here, so the marks and centres of P 3p may depend on it.", "The remaining notes are on the crystal's structure and ground state.", "Without a U, the gap in r²SCAN of a compound with moments on an open d shell can be several times too narrow."]}, "run_times": {"this_property": ["Our DFT code, r²SCAN single point with density of states (40 atoms, 80 k-points, 441-point k-mesh for the density of states, spin-polarised): 3.1 min on 16 vCPUs (AMD EPYC)."]}}